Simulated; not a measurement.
{"series": "Wet etching by HF₂⁻, with 3 further water molecules: MO₂(OH)–OMO₂OH", "what_changes": "the element M", "about": "These values are gathered from the members' own records, and the series may have further members that aren't given here. A pair of members is compared in the methods that have both. The methods disagree on it if two put it in opposite orders, each by more than any stated margin, and it's otherwise too close to tell if one is within that margin. Signs are counted likewise. A percentage is null where the mean size is within the margin. Agreement between methods doesn't show that they're right.", "quantities": [{"quantity": "the free-energy barrier at 25 °C, in kJ/mol, as the largest rise from the separate reactants, their complex or an intermediate", "methods_and_checks": ["Each cluster is a free molecule, whose name gives the bond that breaks after a dash, or as atoms 1 and 2 of its SMILES, and one step's rate isn't a film's etch rate. The functionals' values are def2-TZVPD single points by PySCF 2.15.1, in SMD water unless another continuum is named, on B3LYP-D4's structures, which a learned potential proposed, and with B3LYP-D4's vibrations. Any CCSD(T) is Psi4 1.11's DLPNO, with MP2's correction to the basis limit and ωB97M-V's solvation. The separate reactants are the cluster alone, and the etchant with its waters, each at 1 mol/L but for water, which is pure. Every method's barrier is along the path whose top is the lowest found by ωB97M-V, though it may start from a minimum beside that path, and every method's highest free energy is on that same path, which needn't be the lowest by the other methods. These calculations missed their check against measurements. ωB97M-V's barriers are 13 kJ/mol (17%) off on average for molecules in water, and order 49 of 53 clearly different pairs rightly, but its differences are about as far off as the measured ones are large. Against films' etch rates it's 27 kJ/mol (30%) off for Si, Ge and their compounds, and 44 (54%) too low for metals' oxides. It orders only 24 of 35 clear pairs of films rightly, and wrongly makes nitride faster than silica in dilute HF, and Ge slower than Si in H₂O₂.", "A metal starts with at most four neighbours here, fewer than it has in many solids, and so may react far more easily than its film. Its levels include its uptake of water, which is taken to be fast, so they aren't like for like with a nonmetal's. It can take up only the case's own few waters, which it shares with any second metal, so it may still have too few."], "members": [{"member": "MoO₂(OH)–OMoO₂OH", "note": "Binding first. Its record lists a doubt.", "ωB97M-V": 26.0, "PBE0-D3(BJ)": 28.8, "r²SCAN-D4": 29.2, "LC-ωPBE-D3(BJ)": 25.4, "ωB97M-V in C-PCM": 45.5}, {"member": "WO₂(OH)–OWO₂OH", "note": "Binding first.", "ωB97M-V": 52.7, "PBE0-D3(BJ)": 49.7, "r²SCAN-D4": 52.6, "LC-ωPBE-D3(BJ)": 53.5, "ωB97M-V in C-PCM": 56.7}], "agreement": {"margin": 4.0, "all methods": {"on_each_member's_sign": {"agree": 2, "disagree": 0}, "on_each_pair's_order": {"agree": 1, "disagree": 0}}, "PBE0-D3(BJ) against ωB97M-V": {"on_each_member's_sign": {"agree": 2, "disagree": 0}, "on_each_pair's_order": {"agree": 1, "disagree": 0}, "mean_difference": -0.1, "mean_absolute_difference_as_percent_of_the_mean_size": 7.4, "mean_absolute_difference_in_changes_between_members_as_percent_of_their_mean_size": 21.7}, "r²SCAN-D4 against ωB97M-V": {"on_each_member's_sign": {"agree": 2, "disagree": 0}, "on_each_pair's_order": {"agree": 1, "disagree": 0}, "mean_difference": 1.55, "mean_absolute_difference_as_percent_of_the_mean_size": 4.2, "mean_absolute_difference_in_changes_between_members_as_percent_of_their_mean_size": 12.4}, "LC-ωPBE-D3(BJ) against ωB97M-V": {"on_each_member's_sign": {"agree": 2, "disagree": 0}, "on_each_pair's_order": {"agree": 1, "disagree": 0}, "mean_difference": 0.1, "mean_absolute_difference_as_percent_of_the_mean_size": 1.8, "mean_absolute_difference_in_changes_between_members_as_percent_of_their_mean_size": 5.2}, "ωB97M-V in C-PCM against ωB97M-V": {"on_each_member's_sign": {"agree": 2, "disagree": 0}, "on_each_pair's_order": {"agree": 1, "disagree": 0}, "mean_difference": 11.8, "mean_absolute_difference_as_percent_of_the_mean_size": 29.9, "mean_absolute_difference_in_changes_between_members_as_percent_of_their_mean_size": 58.1}}}, {"quantity": "the path's highest free energy above the separate reactants at 25 °C, in kJ/mol", "methods_and_checks": ["Each cluster is a free molecule, whose name gives the bond that breaks after a dash, or as atoms 1 and 2 of its SMILES, and one step's rate isn't a film's etch rate. The functionals' values are def2-TZVPD single points by PySCF 2.15.1, in SMD water unless another continuum is named, on B3LYP-D4's structures, which a learned potential proposed, and with B3LYP-D4's vibrations. Any CCSD(T) is Psi4 1.11's DLPNO, with MP2's correction to the basis limit and ωB97M-V's solvation. The separate reactants are the cluster alone, and the etchant with its waters, each at 1 mol/L but for water, which is pure. Every method's barrier is along the path whose top is the lowest found by ωB97M-V, though it may start from a minimum beside that path, and every method's highest free energy is on that same path, which needn't be the lowest by the other methods. These calculations missed their check against measurements. ωB97M-V's barriers are 13 kJ/mol (17%) off on average for molecules in water, and order 49 of 53 clearly different pairs rightly, but its differences are about as far off as the measured ones are large. Against films' etch rates it's 27 kJ/mol (30%) off for Si, Ge and their compounds, and 44 (54%) too low for metals' oxides. It orders only 24 of 35 clear pairs of films rightly, and wrongly makes nitride faster than silica in dilute HF, and Ge slower than Si in H₂O₂.", "A metal starts with at most four neighbours here, fewer than it has in many solids, and so may react far more easily than its film. Its levels include its uptake of water, which is taken to be fast, so they aren't like for like with a nonmetal's. It can take up only the case's own few waters, which it shares with any second metal, so it may still have too few."], "members": [{"member": "MoO₂(OH)–OMoO₂OH", "PBE0-D3(BJ)": -1.6, "r²SCAN-D4": -18.3, "LC-ωPBE-D3(BJ)": 17.7, "ωB97M-V in C-PCM": 7.1}, {"member": "WO₂(OH)–OWO₂OH", "ωB97M-V": -28.9, "PBE0-D3(BJ)": -20.7, "r²SCAN-D4": -40.2, "LC-ωPBE-D3(BJ)": -22.7, "ωB97M-V in C-PCM": -71.3}]}]}